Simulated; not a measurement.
{"series": "Pairs of a vacancy of Ga with a defect on a site of Ga in β-Ga2O3, at the charge -2", "what_changes": "the partner", "about": "These values are gathered from the members' own records, and the series may have further members that aren't given here. A pair of members is compared in the methods that have both. The methods disagree on it if two put it in opposite orders, each by more than any stated margin, and it's otherwise too close to tell if one is within that margin. Signs are counted likewise. A percentage is null where the mean size is within the margin. Agreement between methods doesn't show that they're right.", "quantities": [{"quantity": "the relaxation volume with the Fermi level tied to the valence band's edge, in Å³", "methods_and_checks": ["Plane-wave PAW DFT, from supercells' stresses, with each method on its own lattice. Against measurements, and as a share of their mean size, HSE06 missed the volumes of 12 dopants in Si, Ge, GaAs and diamond by 20% on average, the pressure shifts of 16 levels in Si, Ge, GaAs and InP by 19%, and the traceless dipoles of 6 defects in Si and diamond by 26%, with every clear sign right. Most of those levels' shifts are largely the band's own. No other host was checked, and so no oxide or nitride."], "members": [{"member": "Ge on a site of Ga", "HSE06": 0.3, "DD-r²SCAN": -0.3, "r²SCAN": 0.2}, {"member": "Hf on a site of Ga", "HSE06": 9.3, "DD-r²SCAN": 8.8, "r²SCAN": 8.8}, {"member": "In on a site of Ga", "HSE06": 8.6, "DD-r²SCAN": 7.8, "r²SCAN": 8.2}, {"member": "Si on a site of Ga", "HSE06": -4.4, "DD-r²SCAN": -4.7, "r²SCAN": -4.5}, {"member": "Sn on a site of Ga", "HSE06": 8.1, "DD-r²SCAN": 7.3, "r²SCAN": 7.8}, {"member": "Ti on a site of Ga", "HSE06": 3.0, "DD-r²SCAN": 2.6, "r²SCAN": 2.9}, {"member": "Zr on a site of Ga", "HSE06": 9.8, "DD-r²SCAN": 9.3, "r²SCAN": 9.6}], "agreement": {"margin": 0.7, "all methods": {"on_each_member's_sign": {"agree": 6, "disagree": 0, "too_close_to_tell": 1}, "on_each_pair's_order": {"agree": 18, "disagree": 0, "too_close_to_tell": 3}}, "DD-r²SCAN against HSE06": {"on_each_member's_sign": {"agree": 6, "disagree": 0, "too_close_to_tell": 1}, "on_each_pair's_order": {"agree": 18, "disagree": 0, "too_close_to_tell": 3}, "mean_difference": -0.557, "mean_absolute_difference_as_percent_of_the_mean_size": 9.0, "mean_absolute_difference_in_changes_between_members_as_percent_of_their_mean_size": 3.6}, "r²SCAN against HSE06": {"on_each_member's_sign": {"agree": 6, "disagree": 0, "too_close_to_tell": 1}, "on_each_pair's_order": {"agree": 18, "disagree": 0, "too_close_to_tell": 3}, "mean_difference": -0.243, "mean_absolute_difference_as_percent_of_the_mean_size": 3.9, "mean_absolute_difference_in_changes_between_members_as_percent_of_their_mean_size": 3.0}}}]}